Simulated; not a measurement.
{"material": "Pnma NiSi(001) on P4₂/mnm CoF₂(110)", "family": "metals on semiconductors and insulators", "design": {"substrate": "CoF2", "film": "NiSi", "fit": 1}, "method": "One abrupt interface between two stoichiometric slabs in vacuum, at 0 K, with the film strained to the substrate. Indices are on the axes of each space group's standard setting. Each crystal was relaxed beforehand in r²SCAN+rVV10 in VASP. The learned potential PET-MAD ranked its faces and endings, and with D3 chose the arrangement, and but for magnetic metals and some other magnets set the film's thinning and inner displacements and each slab's far face, which DFT holds as they are. r²SCAN+rVV10 in our DFT code (PAW, 480 eV, dipole correction) relaxed up to 6 Å on each side of the interface, and the same atoms of each slab alone, for up to three pairs of endings. The values are those of the pair with the highest work of separation less the cost of its two cuts, which is the potential's less what the bare slabs gain in DFT. Band edges are those of the unstrained bulk crystals in HSE06, plus any spin–orbit shift from r²SCAN in VASP, lined up by the atoms' potentials in each slab's middle, and followed to the interface along any field there.", "check_against_measurements": {"summary": "The barriers were compared with published measurements on 249 pairs, whatever face was measured and with a pair's two barriers related by its measured gap, and were 0.45 eV off for electrons and 0.53 for holes (root mean square), with the largest misses on wide gaps. Their differences between two substrates under one metal beat predicting none, though for electrons only narrowly without the gaps of over 5 eV, but those between two metals on one substrate didn't: they were 0.44 eV off against 0.38, though 70% of those measured at 0.2 eV or more had the right sign. The works were compared with those of 62 pairs, mostly from liquid drops on ceramics or glass and then raised by 28% (the median by which the solid metals' calculated surface energies exceed their liquids' measured surface tensions), and were 0.76 J/m² too high on average, most of all on nitrides, SiC and diamond, and their differences were worse than predicting none (1.04 against 0.54 J/m²). The dipole is unchecked. Where two metals' barriers were calculated to differ by 0.65 eV or more, the measured difference was typically a third of that, so a ranking of metals is the calculation's, and may not hold in real contacts. The 25 electron barriers that were calculated at 0.6 eV or less, with 1.5 eV or more for holes, were 0.5 eV too low on average. About a fifth of the library was added after this comparison: most of its magnets, ordered alloys and semimetals, every crystal of over 24 atoms, and those with Pr, Nd or a noble gas. Eleven electron barriers with those metals, seven of them Cr's, were then 0.77 eV off, or 0.43 without Cr on BN, which was 2.2 eV too low. Three more were stopped unfinished.", "properties": {"electron barrier": {"bar": "missed, with an error in a change of substrate of 0.63 eV, against a bar of 0.40 and 1.31 for predicting no change", "least_change_taken_as_resolved": "0.65 eV"}, "hole barrier": {"bar": "missed, with an error in a change of substrate of 0.80 eV, against a bar of 0.40 and 1.71 for predicting no change", "least_change_taken_as_resolved": "0.8 eV"}}, "failed": {"a barrier's change between two metals on one substrate": "an error of 0.44 eV, against a bar of 0.40 and 0.38 for predicting no change", "work of separation": "an error in a change of 1.04 J/m², against a bar of 0.45 and 0.54 for predicting no change"}}, "known_limit": "Against measurements of liquid metals on crystals with a gap, this method's works of separation did worse than predicting no change. They are those of ideal, clean faces, and can be many times the measured ones, above all on diamond, SiC and nitrides.", "warnings": ["HSE06 can miss a magnet's gap by over 1 eV. It makes those of iron(III)'s and chromium(III)'s oxides too wide, and those of manganese(II)'s compounds too narrow.", "Nothing tests how far the two crystals would react in time, or whether this interface could be grown. Other faces, endings or oxygen contents can give very different values."], "caution": "Some of these results are doubtful; see the notes after them.", "substrate": {"formula": "CoF2", "space_group": "P4_2/mnm", "lattice_lengths_A": [4.632, 4.632, 3.179], "face": "(110)", "cells_in_the_ending": 1, "outer_planes_before_relaxing": "F, Co₂F₂ at 1.3 Å, F at 2.6 Å", "on_the_relaxed_bare_face": "each element's outermost atom lies at a depth of 0.0 Å for F and 1.1 Å for Co", "space_group_note": "The group is that without the spins. The cell was relaxed in a magnetic order of lower symmetry.", "hse06_gap_eV": 4.97, "r2scan_rvv10_gap_without_spin_orbit_coupling_eV": 1.71, "spin_orbit_coupling_included": false, "bare_ionisation_energy_eV": 7.98, "bare_electron_affinity_eV": 3.01}, "film": {"formula": "NiSi", "space_group": "Pnma", "lattice_lengths_A": [5.109, 3.329, 5.567], "face": "(001)", "cells_in_the_ending": 1, "outer_planes_before_relaxing": "Si, Ni at 0.6 Å, Ni at 1.3 Å, Si at 1.9 Å", "on_the_relaxed_bare_face": "each element's outermost atom lies at a depth of 0.0 Å for Si and 0.7 Å for Ni", "note": "The lattice lengths are the unstrained crystal's, and the bare levels the strained film's.", "bare_work_function_eV": 4.73}, "fit": "4 cells of NiSi(001) on 3 of CoF₂(110), with [010] along [001], in 62.5 Å² and 188 atoms; the film is strained by −3.8% and −4.5% in the plane and +5.4% along its normal", "values": {"electron_barrier_eV": 2.33, "hole_barrier_eV": 2.63, "work_of_separation_J_per_m2": 1.22, "shortest_distance_across_A": 1.7, "interface_dipole_eV": -0.62}, "standard_errors": {}, "definitions": {"electron_barrier_eV": "The substrate's conduction edge less the Fermi level.", "hole_barrier_eV": "The Fermi level less the substrate's valence edge.", "work_of_separation_J_per_m2": "The energy to part the interface into two relaxed slabs, with the film still strained.", "shortest_distance_across_A": "The shortest distance between an atom of the substrate and one of the film.", "interface_dipole_eV": "How far joining raises the film's levels against the substrate's, from where a common vacuum level puts them."}, "search": ["the learned potential PET-MAD, with D3's dispersion, relaxed 32 placings, and has a work of separation of 1.39 J/m² for this one", "CoF₂ ends, before relaxing and in one cell of its face, in F, Co₂F₂ at 1.3 Å, F at 2.6 Å", "NiSi ends, before relaxing and in one cell of its face, in Si, Ni at 0.6 Å, Ni at 1.3 Å, Si at 1.9 Å", "the potential has no spin, and was given Zn in place of Co"], "other_endings": [], "bonding": "shortest distance across 1.70 Å (Si–F, the film's atom first); contacts within 1.17 times their covalent radii and 0.7 Å of both atoms' shortest: Si–F 3.2 per nm² at 1.70–1.77 Å, Si–Co 3.2 per nm² at 2.39–2.44 Å", "magnetism": ["bulk CoF₂ is antiferromagnetic, with 2.7 µB on Co, which came lowest from 7 collinear starts in VASP's r²SCAN before it was relaxed; longer and non-collinear orders weren't tried, and the real crystal's may differ", "in our DFT code's spheres, which differ from VASP's, its magnetic atoms nearest the interface have 2.4 to 2.6 µB on Co, against 2.6 µB on Co at the bare face; inside the slab they have 2.6 µB on Co", "CoF₂'s cells are counted as magnetic ones, and its slab's moments needn't cancel", "with spins started as in the bulk, the joined cell has −0.5 µB, and its parts 0.0"], "moments_of_the_structures_atoms_bohr_magnetons": [-0.09, 2.54, -2.56, 0.04, 0.04, -0.0, -0.01, 2.58, -2.58, 0.02, 0.02, -0.03, -0.03, 2.58, -2.58, 0.02, 0.02, -0.02, -0.02, 2.58, -2.58, 0.02, 0.02, -0.02, -0.02, 2.57, -2.58, 0.02, 0.03, -0.03, -0.04, 2.44, -2.52, 0.01, 0.01, -0.04, -0.09, 2.55, -2.56, 0.04, 0.04, -0.0, -0.01, 2.58, -2.58, 0.02, 0.02, -0.03, -0.03, 2.58, -2.58, 0.02, 0.02, -0.02, -0.02, 2.58, -2.58, 0.02, 0.02, -0.02, -0.02, 2.6, -2.58, 0.02, 0.02, -0.04, -0.03, 2.41, -2.57, 0.03, 0.02, -0.05, -0.09, 2.54, -2.56, 0.04, 0.04, -0.0, -0.01, 2.58, -2.58, 0.02, 0.02, -0.03, -0.03, 2.58, -2.58, 0.02, 0.02, -0.02, -0.02, 2.58, -2.58, 0.02, 0.02, -0.02, -0.02, 2.55, -2.59, 0.03, 0.02, -0.04, -0.04, 2.46, -2.51, 0.01, 0.0, -0.03, -0.0, -0.0, -0.0, -0.0, 0.0, -0.0, -0.01, -0.0, 0.0, -0.0, 0.0, -0.0, 0.0, -0.01, -0.0, 0.0, 0.0, 0.0, 0.01, -0.0, -0.0, -0.0, 0.0, 0.0, -0.0, -0.0, -0.0, 0.0, -0.0, 0.0, -0.0, 0.0, 0.0, 0.01, 0.01, 0.0, 0.0, 0.04, 0.07, 0.0, 0.0, 0.0, -0.0, 0.0, -0.0, 0.0, 0.0, 0.0, 0.0, 0.01, -0.0, -0.0, 0.0, 0.01, 0.02, 0.0, 0.0, 0.03, -0.01, -0.03, -0.0, 0.0, -0.0, 0.0, 0.0, 0.01, 0.0, 0.0, -0.0, 0.0, 0.0, 0.0, 0.0, -0.0, 0.01, 0.0, -0.0, -0.0, -0.01, -0.0], "structure": {"cell_A": [[3.179, 0.0, 0.0], [0.0, 19.65, 0.0], [0.0, 0.0, 48.0]], "symbols": "F Co Co F F F F Co Co F F F F Co Co F F F F Co Co F F F F Co Co F F F F Co Co F F F F Co Co F F F F Co Co F F F F Co Co F F F F Co Co F F F F Co Co F F F F Co Co F F F F Co Co F F F F Co Co F F F F Co Co F F F F Co Co F F F F Co Co F F F F Co Co F F F Si Ni Ni Si Si Ni Ni Si Si Ni Ni Si Si Ni Ni Si Si Ni Ni Si Si Ni Ni Si Si Ni Ni Si Si Ni Ni Si Si Ni Ni Si Si Ni Ni Si Si Ni Ni Si Si Ni Ni Si Si Ni Ni Si Si Ni Ni Si Si Ni Ni Si Si Ni Ni Si Si Ni Ni Si Si Ni Ni Si Si Ni Ni Si Si Ni Ni Si", "substrate_atoms": 108, "positions_from_the_learned_potential_A": [[0.0, 19.65, 6.98], [0.0, 3.28, 8.34], [1.59, 0.0, 8.1], [1.59, 2.07, 8.13], [1.59, 4.49, 8.15], [0.0, 0.01, 9.54], [0.0, 3.27, 10.3], [3.18, 19.65, 11.53], [1.59, 3.27, 11.61], [1.59, 5.26, 11.57], [1.59, 1.29, 11.57], [0.0, 3.28, 12.86], [0.0, 0.0, 13.56], [0.0, 3.28, 14.85], [1.59, 0.0, 14.85], [1.59, 1.99, 14.85], [1.59, 4.56, 14.85], [0.0, 0.0, 16.14], [0.0, 3.28, 16.84], [0.0, 0.0, 18.13], [1.59, 3.28, 18.13], [1.59, 5.26, 18.13], [1.59, 1.29, 18.13], [0.0, 3.28, 19.41], [0.0, 0.0, 20.11], [0.01, 3.28, 21.34], [1.6, 19.65, 21.37], [1.6, 1.97, 21.48], [1.59, 4.54, 21.48], [0.02, 19.58, 22.75], [0.02, 3.19, 23.38], [0.04, 19.65, 24.72], [1.62, 3.23, 24.52], [1.61, 5.1, 24.82], [1.63, 1.26, 24.62], [0.06, 2.76, 26.06], [0.0, 6.55, 6.98], [0.0, 9.83, 8.34], [1.59, 6.55, 8.1], [1.59, 8.62, 8.13], [1.59, 11.04, 8.15], [0.0, 6.56, 9.54], [0.0, 9.82, 10.3], [3.18, 6.55, 11.53], [1.59, 9.82, 11.61], [1.59, 11.81, 11.57], [1.59, 7.84, 11.57], [0.0, 9.83, 12.86], [0.0, 6.55, 13.56], [0.0, 9.83, 14.85], [1.59, 6.55, 14.85], [1.59, 8.54, 14.85], [1.59, 11.11, 14.85], [0.0, 6.55, 16.14], [0.0, 9.83, 16.84], [0.0, 6.55, 18.13], [1.59, 9.83, 18.13], [1.59, 11.81, 18.13], [1.59, 7.84, 18.13], [0.0, 9.83, 19.41], [0.0, 6.55, 20.11], [3.17, 9.82, 21.38], [1.59, 6.54, 21.44], [1.58, 8.53, 21.5], [1.58, 11.1, 21.47], [3.17, 6.46, 22.82], [3.14, 9.83, 23.44], [3.16, 6.6, 24.86], [1.52, 9.85, 24.63], [1.53, 11.82, 24.53], [1.56, 7.87, 24.59], [2.52, 9.93, 26.29], [0.0, 13.1, 6.98], [0.0, 16.38, 8.34], [1.59, 13.1, 8.1], [1.59, 15.17, 8.13], [1.59, 17.59, 8.15], [0.0, 13.11, 9.54], [0.0, 16.37, 10.3], [3.18, 13.1, 11.53], [1.59, 16.37, 11.61], [1.59, 18.36, 11.57], [1.59, 14.39, 11.57], [0.0, 16.38, 12.86], [0.0, 13.1, 13.56], [0.0, 16.38, 14.85], [1.59, 13.1, 14.85], [1.59, 15.09, 14.85], [1.59, 17.66, 14.85], [0.0, 13.1, 16.14], [0.0, 16.38, 16.84], [0.0, 13.1, 18.13], [1.59, 16.38, 18.13], [1.59, 18.36, 18.13], [1.59, 14.39, 18.13], [0.0, 16.38, 19.41], [0.0, 13.1, 20.11], [0.0, 16.38, 21.32], [1.58, 13.1, 21.41], [1.59, 15.12, 21.53], [1.6, 17.67, 21.38], [3.16, 13.16, 22.73], [0.02, 16.69, 23.3], [3.13, 13.1, 24.73], [1.62, 16.46, 24.39], [1.63, 18.39, 24.93], [1.59, 14.56, 24.55], [0.05, 16.57, 25.88], [0.09, 18.78, 41.02], [1.68, 17.28, 40.36], [1.68, 14.8, 39.72], [0.09, 16.3, 39.09], [1.68, 18.11, 38.19], [0.09, 19.63, 37.46], [0.09, 17.17, 36.85], [1.68, 15.65, 36.13], [0.09, 18.77, 35.28], [1.68, 17.25, 34.57], [1.68, 14.79, 33.92], [0.09, 16.31, 33.21], [1.67, 18.11, 32.35], [0.09, 19.62, 31.63], [0.08, 17.19, 31.0], [1.67, 15.65, 30.36], [0.08, 18.75, 29.31], [1.66, 17.2, 28.77], [1.66, 14.77, 28.18], [0.07, 16.2, 27.53], [0.09, 13.87, 41.02], [1.68, 12.37, 40.36], [1.68, 9.88, 39.72], [0.09, 11.39, 39.09], [1.68, 13.2, 38.19], [0.09, 14.72, 37.46], [0.09, 12.26, 36.85], [1.68, 10.74, 36.13], [0.09, 13.86, 35.28], [1.68, 12.33, 34.57], [1.68, 9.88, 33.92], [0.09, 11.4, 33.21], [1.68, 13.17, 32.37], [0.08, 14.7, 31.7], [0.09, 12.22, 31.03], [1.69, 10.74, 30.2], [0.07, 13.84, 29.56], [1.66, 12.41, 28.72], [1.77, 9.94, 28.11], [0.06, 13.2, 27.15], [0.09, 8.96, 41.02], [1.68, 7.46, 40.36], [1.68, 4.97, 39.72], [0.09, 6.48, 39.09], [1.68, 8.28, 38.19], [0.09, 9.81, 37.46], [0.09, 7.34, 36.85], [1.68, 5.82, 36.13], [0.09, 8.94, 35.28], [1.68, 7.42, 34.57], [1.68, 4.96, 33.92], [0.09, 6.49, 33.21], [1.69, 8.29, 32.34], [0.1, 9.81, 31.59], [0.1, 7.38, 30.99], [1.69, 5.85, 30.3], [0.15, 8.95, 29.32], [1.71, 7.42, 28.75], [1.68, 5.03, 28.17], [0.11, 6.59, 27.31], [0.09, 4.04, 41.02], [1.68, 2.55, 40.36], [1.68, 0.06, 39.72], [0.09, 1.57, 39.09], [1.68, 3.37, 38.19], [0.09, 4.9, 37.46], [0.09, 2.43, 36.85], [1.68, 0.91, 36.13], [0.09, 4.03, 35.28], [1.68, 2.51, 34.57], [1.68, 0.05, 33.92], [0.09, 1.57, 33.21], [1.68, 3.37, 32.35], [0.09, 4.9, 31.64], [0.09, 2.44, 31.02], [1.67, 0.88, 30.28], [0.09, 4.03, 29.38], [1.67, 2.52, 28.84], [1.67, 0.16, 28.02], [0.08, 1.72, 27.45]], "relaxed_positions_A": [[0.0, 19.65, 6.98], [0.0, 3.28, 8.34], [1.59, 0.0, 8.1], [1.59, 2.07, 8.13], [1.59, 4.49, 8.15], [0.0, 0.01, 9.54], [0.0, 3.27, 10.3], [3.18, 19.65, 11.53], [1.59, 3.27, 11.61], [1.59, 5.26, 11.57], [1.59, 1.29, 11.57], [0.0, 3.28, 12.86], [0.0, 0.0, 13.56], [0.0, 3.28, 14.85], [1.59, 0.0, 14.85], [1.59, 1.99, 14.85], [1.59, 4.56, 14.85], [0.0, 0.0, 16.14], [0.0, 3.28, 16.84], [0.0, 0.0, 18.13], [1.59, 3.28, 18.13], [1.59, 5.26, 18.13], [1.59, 1.29, 18.13], [0.0, 3.28, 19.41], [0.0, 0.0, 20.11], [0.02, 3.28, 21.38], [1.6, 19.65, 21.45], [1.61, 1.99, 21.43], [1.6, 4.55, 21.41], [0.02, 19.59, 22.76], [0.03, 3.31, 23.38], [0.04, 19.67, 24.86], [1.63, 3.23, 24.59], [1.61, 5.18, 24.76], [1.63, 1.27, 24.57], [0.05, 2.82, 26.02], [0.0, 6.55, 6.98], [0.0, 9.83, 8.34], [1.59, 6.55, 8.1], [1.59, 8.62, 8.13], [1.59, 11.04, 8.15], [0.0, 6.56, 9.54], [0.0, 9.82, 10.3], [3.18, 6.55, 11.53], [1.59, 9.82, 11.61], [1.59, 11.81, 11.57], [1.59, 7.84, 11.57], [0.0, 9.83, 12.86], [0.0, 6.55, 13.56], [0.0, 9.83, 14.85], [1.59, 6.55, 14.85], [1.59, 8.54, 14.85], [1.59, 11.11, 14.85], [0.0, 6.55, 16.14], [0.0, 9.83, 16.84], [0.0, 6.55, 18.13], [1.59, 9.83, 18.13], [1.59, 11.81, 18.13], [1.59, 7.84, 18.13], [0.0, 9.83, 19.41], [0.0, 6.55, 20.11], [3.14, 9.82, 21.43], [1.58, 6.55, 21.46], [1.55, 8.54, 21.44], [1.55, 11.1, 21.42], [3.16, 6.49, 22.76], [3.06, 9.81, 23.46], [3.16, 6.55, 24.86], [1.39, 9.83, 24.76], [1.51, 11.81, 24.52], [1.52, 7.83, 24.66], [2.77, 9.93, 26.18], [0.0, 13.1, 6.98], [0.0, 16.38, 8.34], [1.59, 13.1, 8.1], [1.59, 15.17, 8.13], [1.59, 17.59, 8.15], [0.0, 13.11, 9.54], [0.0, 16.37, 10.3], [3.18, 13.1, 11.53], [1.59, 16.37, 11.61], [1.59, 18.36, 11.57], [1.59, 14.39, 11.57], [0.0, 16.38, 12.86], [0.0, 13.1, 13.56], [0.0, 16.38, 14.85], [1.59, 13.1, 14.85], [1.59, 15.09, 14.85], [1.59, 17.66, 14.85], [0.0, 13.1, 16.14], [0.0, 16.38, 16.84], [0.0, 13.1, 18.13], [1.59, 16.38, 18.13], [1.59, 18.36, 18.13], [1.59, 14.39, 18.13], [0.0, 16.38, 19.41], [0.0, 13.1, 20.11], [0.01, 16.38, 21.34], [1.58, 13.1, 21.42], [1.6, 15.11, 21.43], [1.6, 17.66, 21.35], [3.15, 13.15, 22.69], [0.03, 16.57, 23.3], [3.13, 13.09, 24.73], [1.62, 16.45, 24.46], [1.62, 18.39, 24.89], [1.59, 14.5, 24.55], [0.04, 16.54, 25.86], [0.1, 18.79, 41.02], [1.68, 17.29, 40.37], [1.68, 14.8, 39.72], [0.1, 16.31, 39.1], [1.69, 18.11, 38.19], [0.1, 19.64, 37.47], [0.1, 17.18, 36.86], [1.69, 15.65, 36.13], [0.09, 18.77, 35.28], [1.68, 17.25, 34.57], [1.68, 14.8, 33.92], [0.09, 16.32, 33.21], [1.68, 18.11, 32.35], [0.09, 19.63, 31.61], [0.09, 17.2, 31.0], [1.67, 15.65, 30.38], [0.08, 18.75, 29.3], [1.66, 17.2, 28.75], [1.66, 14.77, 28.19], [0.07, 16.17, 27.52], [0.1, 13.88, 41.02], [1.68, 12.38, 40.37], [1.68, 9.89, 39.72], [0.1, 11.4, 39.1], [1.69, 13.2, 38.19], [0.1, 14.73, 37.47], [0.1, 12.26, 36.86], [1.69, 10.74, 36.13], [0.09, 13.86, 35.28], [1.68, 12.34, 34.57], [1.68, 9.88, 33.92], [0.09, 11.41, 33.21], [1.68, 13.17, 32.37], [0.09, 14.71, 31.73], [0.1, 12.22, 31.03], [1.7, 10.73, 30.19], [0.07, 13.85, 29.56], [1.65, 12.41, 28.73], [1.81, 9.95, 28.07], [0.05, 13.23, 27.12], [0.1, 8.96, 41.02], [1.68, 7.47, 40.37], [1.68, 4.98, 39.72], [0.1, 6.49, 39.1], [1.69, 8.29, 38.19], [0.1, 9.82, 37.47], [0.1, 7.35, 36.86], [1.69, 5.83, 36.13], [0.09, 8.95, 35.28], [1.68, 7.43, 34.57], [1.68, 4.97, 33.92], [0.09, 6.49, 33.21], [1.69, 8.29, 32.34], [0.11, 9.82, 31.59], [0.11, 7.38, 30.98], [1.69, 5.83, 30.29], [0.17, 8.94, 29.29], [1.72, 7.4, 28.74], [1.69, 5.02, 28.16], [0.11, 6.56, 27.3], [0.1, 4.05, 41.02], [1.68, 2.55, 40.37], [1.68, 0.06, 39.72], [0.1, 1.57, 39.1], [1.69, 3.38, 38.19], [0.1, 4.9, 37.47], [0.1, 2.44, 36.86], [1.69, 0.92, 36.13], [0.09, 4.04, 35.28], [1.68, 2.51, 34.57], [1.68, 0.06, 33.92], [0.09, 1.58, 33.21], [1.68, 3.37, 32.34], [0.1, 4.9, 31.65], [0.09, 2.44, 31.0], [1.68, 0.88, 30.26], [0.09, 4.03, 29.37], [1.68, 2.5, 28.79], [1.67, 0.13, 28.0], [0.08, 1.71, 27.39]], "largest_force_eV_per_A": 0.069}, "notes_on_the_results": {"warnings": ["Alone, the slab of CoF₂ has states deep in its gap, as a face that isn't fully reconstructed does. Its bare levels, the dipole and the work may therefore be far from a real surface's, and so may the line-up where the crystals hardly bond.", "CoF₂'s d shells can be filled in several ways of nearly equal energy, and no lower one was sought, in the bulk or in a slab. Its gap and the work are less sure for that.", "The joined cell has rearranged, moving an atom of Si in NiSi by 1.8 Å, and another search could end elsewhere."]}, "run_times": ["structure search with the learned potential PET-MAD and D3 (188 atoms): 370 s on 16 vCPUs (Intel Xeon).", "r²SCAN+rVV10 potentials and edges of a bulk crystal in our DFT code (6 atoms): 6 s on 16 vCPUs (AMD EPYC).", "HSE06 band edges of a bulk crystal in our DFT code (6 atoms): 8 s on 16 vCPUs (AMD EPYC).", "r²SCAN+rVV10 relaxation of a slab in our DFT code (188 atoms): 3,022 s on 60 vCPUs (Intel Xeon).", "r²SCAN+rVV10 single point of a slab in our DFT code, 2 runs (108 to 188 atoms): 245 to 1,381 s each on 60 vCPUs (Intel Xeon).", "r²SCAN+rVV10 relaxation of a slab in our DFT code, 2 runs (80 to 108 atoms): 240 to 1,737 s each on 16 vCPUs (Intel Xeon).", "r²SCAN+rVV10 single point of a slab in our DFT code (80 atoms): 122 s on 16 vCPUs (Intel Xeon)."]}